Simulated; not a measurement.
{"formula": "LaY7O12", "space_group": "I2_12_12_1", "property": "elastic stiffness", "method": {"name": "r²SCAN, from the stresses under strains of about 1% with the atoms relaxed, at 0 K", "program": "dft", "known_error": "In our tests of r²SCAN on semiconductors and insulators without moments, the bulk modulus was typically 6% from the measured one (167 crystals), and the shear modulus 4%, mostly too high (57)."}, "notes": ["The constants are the independent ones, in Voigt's notation, with x along a and y in the plane of a and b.", "The first three moduli are a polycrystal's, as Hill's means of Reuss's and Voigt's bounds, and they give the sound speeds and the Debye temperature. The hydrostatic bulk modulus is a single crystal's, in the limit of zero pressure. The minimum conductivity is Cahill's estimate of what vibrations alone would carry in the same solid fully disordered, at high temperature, and isn't the crystal's.", "An elastically stable crystal can still have unstable vibrations.", "The remaining notes are on the crystal's structure and ground state.", "The gap in r²SCAN is typically 20 to 30% too narrow, by our tests."], "values": {"bulk_modulus_GPa": 144, "shear_modulus_GPa": 61.3, "young_modulus_GPa": 161, "poisson_ratio": 0.31, "elastically_stable": true, "elastic_constants_GPa": {"C11": 212, "C12": 109, "C13": 110, "C22": 210, "C23": 110, "C33": 215, "C44": 67.0, "C55": 69.7, "C66": 70.2}, "density_g_per_cm3": 5.16, "hydrostatic_bulk_modulus_GPa": 144, "bulk_modulus_bounds_GPa": [144, 144], "shear_modulus_bounds_GPa": [60.7, 62.0], "universal_anisotropy_index": 0.1, "bulk_over_shear_modulus": 2.34, "young_moduli_along_x_y_z_GPa": [138, 136, 139], "linear_compressibilities_along_x_y_z_per_TPa": [2.33, 2.37, 2.26], "longitudinal_sound_speed_km_per_s": 6.61, "transverse_sound_speed_km_per_s": 3.45, "mean_sound_speed_km_per_s": 3.86, "debye_temperature_K": 462, "minimum_lattice_thermal_conductivity_W_per_m_K": 1.2}, "structure": {"cell": {"a": 10.697, "b": 10.707, "c": 10.721}, "sites": [["La", "4c", 0, 0.25, 0.2214], ["Y", "4a", 0.2852, 0, 0.25], ["Y", "4a", 0.7786, 0, 0.25], ["Y", "4b", 0.25, 0.214, 0], ["Y", "4b", 0.25, 0.7178, 0], ["Y", "4c", 0, 0.25, 0.7172], ["Y", "8d", 0.0025, 0.4989, 0.9955], ["O", "8d", 0.0977, 0.141, 0.869], ["O", "8d", 0.104, 0.3658, 0.3765], ["O", "8d", 0.1289, 0.4001, 0.6432], ["O", "8d", 0.1335, 0.0897, 0.134], ["O", "8d", 0.1394, 0.1305, 0.5988], ["O", "8d", 0.146, 0.3711, 0.0971]], "relaxed_in": "r²SCAN", "starting_structure": "a guess, made by putting other elements into another crystal's structure, and relaxing or resizing it with learned potentials"}, "ground_state": {"method": "r²SCAN", "program": "dft", "energy_above_hull_meV_per_atom": 13, "magnetic_order": "none"}, "run_times": {"this_property": ["r²SCAN relaxation in a fixed cell for the elastic constants, 7 runs (40 atoms, 32 k-points): from 30 s (3 steps) to 59 s (4 steps) on 16 vCPUs (AMD EPYC), summing to 6.1 min."]}}